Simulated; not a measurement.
{"series": "Adsorption of AlMe3 on bare oxides", "what_changes": "the oxide", "about": "These values are gathered from the members' own records, and the series may have further members that aren't given here. A pair of members is compared in the methods that have both. The methods disagree on it if two put it in opposite orders, each by more than any stated margin, and it's otherwise too close to tell if one is within that margin. Signs are counted likewise. A percentage is null where the mean size is within the margin. Agreement between methods doesn't show that they're right.", "quantities": [{"quantity": "adsorption energy, in eV", "methods_and_checks": ["Plane-wave PAW DFT, with one adsorbate in a periodic slab's cell. A learned potential proposed the poses, r²SCAN+rVV10 relaxed the best, and the other functionals took its lowest structure, which they relaxed again on metals and left as it was elsewhere, so another form may be lower in them. Each value is for the lowest structure found in which the adsorbate stays whole, counted from the clean slab and the free adsorbate, and is negative for binding. A member that reacted in every start, or in effect in its lowest structure, is missing. Reactions weren't searched for and no barrier was calculated, so a member with no remark on a lower product may be only metastable too. Members can also differ in their cell, as each one's coverage shows, and unlike surfaces in their slab's thickness and in how fully they're ended."], "members": [{"member": "bare MgO(100)", "note": "0.7 per nm²; Al bonded to the surface's O at 1.86 Å; counted from the monomer, though its vapour can be largely dimers; its class is unchecked against measurements", "r²SCAN+rVV10": -2.03, "rev-vdW-DF2": -1.65, "RPBE-D3": -1.97, "HSE06-D3": -2.31, "ωB97M-V": -2.01}, {"member": "bare α-Al₂O₃(0001)", "note": "0.7 per nm²; Al bonded to the surface's O at 1.91 Å; counted from the monomer, though its vapour can be largely dimers; the search also met a lower product of a reaction, at -4.42 eV in r²SCAN+rVV10; its class is unchecked against measurements", "r²SCAN+rVV10": -3.96, "rev-vdW-DF2": -3.52, "RPBE-D3": -3.42, "HSE06-D3": -4.04, "ωB97M-V": -3.85}, {"member": "bare α-quartz SiO₂(0001), closed by siloxane bridges", "note": "0.7 per nm²; Al partly bonded to the surface's O at 2.34 Å; counted from the monomer, though its vapour can be largely dimers; its class is unchecked against measurements", "r²SCAN+rVV10": -0.57, "rev-vdW-DF2": -0.46, "RPBE-D3": -0.45, "HSE06-D3": -0.62, "ωB97M-V": -0.61}, {"member": "bare anatase TiO₂(101)", "note": "0.9 per nm²; Al bonded to the surface's O at 1.82 Å; counted from the monomer, though its vapour can be largely dimers; its class is unchecked against measurements", "r²SCAN+rVV10": -1.65, "rev-vdW-DF2": -1.37, "RPBE-D3": -1.37, "HSE06-D3": -1.8, "ωB97M-V": -1.59}, {"member": "bare NiO(100)", "note": "0.7 per nm²; Al bonded to the surface's O at 1.83 Å; counted from the monomer, though its vapour can be largely dimers; its class is unchecked against measurements", "r²SCAN+rVV10": -2.37, "rev-vdW-DF2": -2.0, "RPBE-D3": -2.02, "HSE06-D3": -2.31}, {"member": "bare Cu₂O(111)", "note": "0.8 per nm²; C bonded to the surface's Cu at 1.94 Å; counted from another form of the clean slab, 0.12 eV below its first in r²SCAN+rVV10; counted from the monomer, though its vapour can be largely dimers; the search also met a lower product of a reaction, at -4.03 eV in r²SCAN+rVV10; its class is unchecked against measurements", "r²SCAN+rVV10": -2.42, "rev-vdW-DF2": -2.08, "RPBE-D3": -2.35, "HSE06-D3": -2.68, "ωB97M-V": -2.63}, {"member": "bare wurtzite ZnO(10-10)", "note": "0.7 per nm²; Al bonded to the surface's O at 1.81 Å; counted from the monomer, though its vapour can be largely dimers; the search also met a lower product of a reaction, at -2.85 eV in r²SCAN+rVV10; its class is unchecked against measurements", "r²SCAN+rVV10": -2.49, "rev-vdW-DF2": -2.15, "RPBE-D3": -2.31, "HSE06-D3": -2.57, "ωB97M-V": -2.5}, {"member": "bare β-Ga₂O₃(010)", "note": "0.7 per nm²; Al bonded to the surface's O at 1.76 Å, with 1 Al–C bond much stretched; counted from a metastable form of the clean slab; counted from the monomer, though its vapour can be largely dimers; the search also met a lower product of a reaction, at -4.84 eV in r²SCAN+rVV10; its class is unchecked against measurements; its own record has a doubt", "r²SCAN+rVV10": -2.72, "rev-vdW-DF2": -2.31, "RPBE-D3": -2.09, "HSE06-D3": -2.7, "ωB97M-V": -2.73}, {"member": "bare bixbyite Y₂O₃(111)", "note": "0.5 per nm²; Al bonded to the surface's O at 1.80 Å; counted from the monomer, though its vapour can be largely dimers; its class is unchecked against measurements", "r²SCAN+rVV10": -2.93, "rev-vdW-DF2": -2.55, "RPBE-D3": -2.46, "HSE06-D3": -3.09, "ωB97M-V": -2.95}, {"member": "bare α-MoO₃(010)", "note": "0.8 per nm²; Al bonded to the surface's O at 1.90 Å; counted from the monomer, though its vapour can be largely dimers; the search also met a lower product of a reaction, at -3.35 eV in r²SCAN+rVV10; that product may have a partly filled band, so its energy may depend more than usual on the coverage; its class is unchecked against measurements; its own record has a doubt", "r²SCAN+rVV10": -0.86, "rev-vdW-DF2": -0.79, "RPBE-D3": -0.71, "HSE06-D3": -0.68}, {"member": "bare bixbyite In₂O₃(111)", "note": "0.6 per nm²; Al bonded to the surface's O at 1.79 Å; counted from the monomer, though its vapour can be largely dimers; the search also met a lower product of a reaction, at -4.35 eV in r²SCAN+rVV10; that product may have a partly filled band, so its energy may depend more than usual on the coverage; its class is unchecked against measurements; its own record has a doubt", "r²SCAN+rVV10": -2.45, "rev-vdW-DF2": -2.03, "RPBE-D3": -1.88, "HSE06-D3": -2.53, "ωB97M-V": -2.5}, {"member": "bare rutile SnO₂(110)", "note": "0.8 per nm²; C partly bonded to the surface's Sn at 2.75 Å; counted from the monomer, though its vapour can be largely dimers; the search also met a lower product of a reaction, at -3.92 eV in r²SCAN+rVV10; that product may have a partly filled band, so its energy may depend more than usual on the coverage; its class is unchecked against measurements; its own record has a doubt. ", "r²SCAN+rVV10": -1.3, "rev-vdW-DF2": -1.0, "RPBE-D3": -0.87, "HSE06-D3": -1.33, "ωB97M-V": -1.34}, {"member": "bare hexagonal La₂O₃(0001)", "note": "0.8 per nm²; Al bonded to the surface's O at 1.81 Å; counted from the monomer, though its vapour can be largely dimers; its class is unchecked against measurements", "r²SCAN+rVV10": -2.55, "rev-vdW-DF2": -2.15, "RPBE-D3": -1.95, "HSE06-D3": -2.81, "ωB97M-V": -2.56}, {"member": "bare monoclinic HfO₂(-111)", "note": "0.8 per nm²; Al bonded to the surface's O at 1.79 Å; counted from the monomer, though its vapour can be largely dimers; its class is unchecked against measurements", "r²SCAN+rVV10": -2.38, "rev-vdW-DF2": -1.98, "RPBE-D3": -1.87, "HSE06-D3": -2.49, "ωB97M-V": -2.42}, {"member": "bare monoclinic WO₃(001)", "note": "0.9 per nm²; Al bonded to the surface's O at 1.92 Å; counted from the monomer, though its vapour can be largely dimers; the search also met a lower product of a reaction, at -2.56 eV in r²SCAN+rVV10; that product may have a partly filled band, so its energy may depend more than usual on the coverage; its class is unchecked against measurements; its own record has a doubt", "r²SCAN+rVV10": -1.28, "rev-vdW-DF2": -1.02, "RPBE-D3": -0.87, "HSE06-D3": -1.09}], "agreement": {"margin": 0.05, "all methods": {"on_each_member's_sign": {"agree": 15, "disagree": 0}, "on_each_pair's_order": {"agree": 86, "disagree": 11, "too_close_to_tell": 8}}, "rev-vdW-DF2 against r²SCAN+rVV10": {"on_each_member's_sign": {"agree": 15, "disagree": 0}, "on_each_pair's_order": {"agree": 96, "disagree": 0, "too_close_to_tell": 9}, "mean_difference": 0.327, "mean_absolute_difference_as_percent_of_the_mean_size": 15.3, "mean_absolute_difference_in_changes_between_members_as_percent_of_their_mean_size": 11.8}, "RPBE-D3 against r²SCAN+rVV10": {"on_each_member's_sign": {"agree": 15, "disagree": 0}, "on_each_pair's_order": {"agree": 87, "disagree": 8, "too_close_to_tell": 10}, "mean_difference": 0.358, "mean_absolute_difference_as_percent_of_the_mean_size": 16.8, "mean_absolute_difference_in_changes_between_members_as_percent_of_their_mean_size": 24.0}, "HSE06-D3 against r²SCAN+rVV10": {"on_each_member's_sign": {"agree": 15, "disagree": 0}, "on_each_pair's_order": {"agree": 94, "disagree": 2, "too_close_to_tell": 9}, "mean_difference": -0.0727, "mean_absolute_difference_as_percent_of_the_mean_size": 6.2, "mean_absolute_difference_in_changes_between_members_as_percent_of_their_mean_size": 16.9}, "ωB97M-V against r²SCAN+rVV10": {"on_each_member's_sign": {"agree": 12, "disagree": 0}, "on_each_pair's_order": {"agree": 61, "disagree": 2, "too_close_to_tell": 3}, "mean_difference": -0.02, "mean_absolute_difference_as_percent_of_the_mean_size": 2.3, "mean_absolute_difference_in_changes_between_members_as_percent_of_their_mean_size": 8.3}}}]}